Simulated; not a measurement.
{"reaction": "NbH3Cp2 + SiCl2 → NbH2(SiHCl2)Cp2", "what": "Insertion in the gas: SiCl2 inserts into the Nb–H bond.", "abbreviations": {"Cp": "cyclopentadienyl, C5H5"}, "about": "One reaction of two uncharged molecules in the gas. The first is a precursor for atomic layer or chemical vapour deposition, a fragment of one or the product of its earlier exchanges, and the other a co-reactant, etchant, by-product or radical that it may meet. Such reactions run where doses overlap, and are only analogues of those on a surface. The reaction was listed by rule, so the same pair may react faster in another way, and its molecules may never have been made. Each is taken as a monomer, though some, such as BH3 and many of Al's, dimerise. Formulas show which atoms are joined, and no multiple bonds.", "method": {"program": "PySCF 2.15.1, in Gaussian basis sets with density fitting. Elements beyond Kr have scalar-relativistic core potentials, and lighter ones no relativity.", "search": "The learned potential OrbMol-v2 searched each molecule's shapes, conformers and spins. It sought the path from random guesses with the bonds half made, and by drawing the free molecules together, and followed each saddle down on both sides. Isomers of one complex are taken to interconvert freely.", "structures": "The lowest few forms of each molecule and the lowest path's saddles were relaxed in ωB97X-D3(BJ), in def2-TZVP with def2-SVP on C and H. So were that path's intermediates, and the reactants' complex and the deepest one where the potential binds them by over 34 kJ/mol, in one whole spin. That functional also gave the harmonic vibrations (by finite differences), the dipoles, the Mayer bond orders and the Hirshfeld charges, whose free atoms are spherical, spin-restricted Hartree–Fock ones.", "energies": "Single points on those structures in def2-TZVPD, with no counterpoise correction. ωB97M-V is the main method, and each molecule has the spin that is lowest in it. Open shells are unrestricted, and so is a singlet saddle, pair's complex or molecule with a partly filled d shell, where ωB97X-D3(BJ) finds that lower. Those states were tested for stability only in that functional, from which the others start. The d⁰ molecules of Cr, Ru and Os were tested too, unless a doubt says otherwise, but are taken as open shells only where all four functionals prefer that by 8 kJ/mol or more, since exact exchange favours it. Other singlet molecules are restricted and untested. r²SCAN has no exact exchange, and usually puts barriers too low. Spin–orbit coupling is left out, but for the levels of free O, OH and halogen atoms, which are from separate first-order PBE0 runs in our DFT code.", "thermal_terms": "Ideal gases at 1 bar, of rigid rotors with unscaled harmonic vibrations, each in one conformer. The entropy of modes under about 100 cm⁻¹ is damped by Grimme's formula. All the methods share these terms.", "rates": "Transition-state theory from the free reactants over each saddle, with Eckart's tunnelling. That is in series with their meeting, as hard spheres 5 Å across, and with the products' parting, by detailed balance with such a meeting (or for a single product, with its falling apart at kT/h). They're forward rates, in the limit of high pressure, with any complex in a steady state. An error of 10 kJ/mol changes one eightfold at 300 °C. The shared entropies' error can be tenfold too, and isn't in the spread."}, "known_errors": ["Against measurements on small molecules, ωB97M-V missed three of our five marks. Its reaction enthalpies are off by 7 kJ/mol on average (8%) in 27 cases with no transition metal, which passed, and by 20 (24%) in 14 with one, which missed. Its 16 rates of abstraction are off threefold on average, which passed. Its 12 other rates are off twentyfold, and their changes between like cases by 106%, which missed. The worst are its only two of transition metals: Ti(NMe2)4 with NH3 is ten million times too slow, for no known reason, and Fe(CO)4 with H2, which changes spin, 20,000 times too fast. Its 20 activation energies are off by 7 kJ/mol (42%), which missed. In that order CCSD(T), which lacks that Ti case, is off by 6%, 16%, elevenfold, eightfold and 21%. Four more cases have no calculated rate. Nearly all the rates are of silanes and germanes, and none is of Mo, W, Ru, Rh or Ir, nor of an exchange between centres, a silylation, an addition to an oxo or a transfer of O.", "In 47 random cases with a rate, most of them small, a separate search from other random starts gave one over ten times higher in 1 (2%), by 300,000 times, and over ten times lower in 2.", "DFT refines only the potential's lowest saddle for a stage, unless that fails. "], "molecules": {"NbH3Cp2": {"spin": "singlet", "reacting_bonds": ["Nb–H 1.74 Å, order 0.85"], "charges_e": ["Nb +0.41"], "dipole_D": 2.47, "symmetry_number": 2}, "SiCl2": {"spin": "singlet", "dipole_D": 0.89, "symmetry_number": 2}, "NbH2(SiHCl2)Cp2": {"spin": "singlet", "reacting_bonds": ["Nb–Si 2.50 Å, order 0.91", "Si–H 1.48 Å, order 0.94"], "charges_e": ["Nb +0.40", "Si +0.15"], "dipole_D": 6.21, "symmetry_number": 1}}, "the_parted_bond_in_the_product": "Nb–H 3.43 Å, order 0.00", "reaction_enthalpy_at_298_K_kJ_mol": {"ωB97M-V": -217.4, "PW6B95-D3(BJ)": -232.1, "PBE0-D3(BJ)": -240.6, "r²SCAN-D4": -230.1, "range": "23.2 kJ/mol, 10% of their mean size", "signs": "agree"}, "of_which_zero_point_kJ_mol": 11.0, "reaction_entropy_at_298_K_J_mol_K": -182.5, "ωB97M-V_reaction_free_energy_at_1_bar_kJ_mol": {"100 °C": -148.9, "200 °C": -130.1, "300 °C": -111.4, "400 °C": -92.9}, "paths": [{"whole_spin": "singlet", "tries": 256, "path": "The lowest found. A lower one may exist.", "stages": [{"saddle_between": "the reactants' complex and the product, by descents on the potential, whose saddle is like this one", "imaginary_mode_cm-1": "157i", "enthalpy_over_the_free_reactants_at_298_K_kJ_mol": {"ωB97M-V": -31.2, "PW6B95-D3(BJ)": -54.5, "PBE0-D3(BJ)": -57.1, "r²SCAN-D4": -54.9, "range": "25.9 kJ/mol, 52% of their mean size", "signs": "agree"}, "of_which_zero_point_kJ_mol": 8.4, "entropy_at_298_K_J_mol_K": -172.2, "parting": ["Nb–H 1.85 Å, order 0.44"], "forming": ["Nb–Si 2.77 Å, order 0.70", "Si–H 1.62 Å, order 0.49"], "charge_on_the_first_reactants_atoms_e": 0.39, "structure_Å": "Nb 0.00 0.00 0.00; C -0.26 0.72 2.27; H 0.24 0.22 3.09; C 0.23 1.84 1.56; H 1.20 2.33 1.72; C -0.73 2.22 0.58; H -0.64 3.05 -0.11; C -1.83 1.33 0.70; H -2.74 1.37 0.10; C -1.54 0.41 1.74; H -2.19 -0.39 2.09; C 0.03 -1.47 -1.92; H 0.81 -1.32 -2.66; C -1.24 -0.83 -1.90; H -1.61 -0.14 -2.66; C -1.94 -1.30 -0.77; H -2.95 -1.00 -0.47; C -1.08 -2.16 -0.04; H -1.31 -2.67 0.89; C 0.13 -2.29 -0.78; H 0.99 -2.89 -0.49; H 1.59 0.91 0.19; H 1.10 -0.85 1.02; H 0.35 1.10 -1.28; Cl 3.43 1.80 -1.51; Si 2.71 0.03 -0.59; Cl 3.93 0.01 1.15"}], "lowest_complexes_found": [{"what": "the reactants' complex", "enthalpy_over_the_free_reactants_at_298_K_kJ_mol": {"ωB97M-V": -74.8, "PW6B95-D3(BJ)": -89.9, "PBE0-D3(BJ)": -93.6, "r²SCAN-D4": -88.5, "range": "18.8 kJ/mol, 22% of their mean size", "signs": "agree"}, "entropy_at_298_K_J_mol_K": -165.9, "parting": ["Nb–H 1.81 Å, order 0.54"], "forming": ["Nb–Si 3.42 Å, order 0.29", "Si–H 1.69 Å, order 0.41"], "charge_on_the_first_reactants_atoms_e": 0.3}]}], "rates": {"°C": [100, 200, 300, 400], "log10_rate_constant_cm3_per_molecule_and_s": {"ωB97M-V": [-11.2, -12.0, -12.6, -13.0], "PW6B95-D3(BJ)": [-9.6, -9.8, -10.5, -11.2], "PBE0-D3(BJ)": [-9.6, -9.7, -10.3, -11.0], "r²SCAN-D4": [-9.6, -9.8, -10.5, -11.1], "range": [1.6, 2.3, 2.3, 2.0]}, "ωB97M-V_log10_chance_per_collision": [-1.6, -2.5, -3.1, -3.5], "ωB97M-V_limited_at_300_°C_by": "a saddle", "ωB97M-V_tunnelling_factor_at_the_highest_saddle": [1.0, 1.0, 1.0, 1.0]}, "doubts": ["A single product has to lose its energy in collisions, so at a reactor's low pressure the rate can be far lower, or the product may fall apart in another way.", "Some of these results are doubtful; see the notes after them."], "notes_on_the_results": {"doubts": ["Its highest saddle lies below the free reactants in electronic energy, where transition-state theory overstates the rate. No barrier was sought on the way into the complex before it."]}, "run_times": ["search over shapes, conformers and spins, with the learned potential OrbMol-v2, 2 runs (3 to 24 atoms): 10 to 170 s each on 4 vCPUs (AMD EPYC).", "ωB97X-D3(BJ) relaxations and vibrations, and single points in four functionals, in PySCF (24 atoms): 2,038 s on 8 vCPUs (AMD EPYC).", "ωB97X-D3(BJ) relaxations and vibrations, and single points in four functionals, in PySCF (3 atoms): 74 s on 4 vCPUs (AMD EPYC).", "search over shapes, conformers and spins, with the learned potential OrbMol-v2 (27 atoms): 219 s on 16 vCPUs (AMD EPYC).", "ωB97X-D3(BJ) relaxations and vibrations, and single points in four functionals, in PySCF (27 atoms): 5,548 s on 16 vCPUs (AMD EPYC).", "search for a reaction's path, with the learned potential OrbMol-v2, 2 runs (27 atoms): 1,678 to 2,718 s each on 16 vCPUs (AMD EPYC).", "ωB97X-D3(BJ) saddle search and vibrations, and single points in four functionals, in PySCF (27 atoms): 4,033 s on 16 vCPUs (AMD EPYC).", "ωB97X-D3(BJ) relaxation of a complex, its vibrations, and single points in four functionals, in PySCF (27 atoms): 3,814 s on 16 vCPUs (AMD EPYC)."]}